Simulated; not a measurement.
{"series": "Au clusters on α-cristobalite SiO₂(101) with 4.9 single silanols per nm²", "what_changes": "the number of atoms", "about": "These values are gathered from the members' own records, and the series may have further members that aren't given here. A pair of members is compared in the methods that have both. The methods disagree on it if two put it in opposite orders, each by more than any stated margin, and it's otherwise too close to tell if one is within that margin. Signs are counted likewise. A percentage is null where the mean size is within the margin. Agreement between methods doesn't show that they're right.", "quantities": [{"quantity": "heaped less flat, for the whole cluster (positive if flat is lower), in eV", "methods_and_checks": ["Slab DFT in our DFT code, on the lowest flat and heaped clusters that a search with learned potentials and DFT found. Each semilocal method relaxed those, and any hybrid's or VASP's values are single points. A positive binding is a gain. One that breaks or much stretches a bond of the slab counts as reacted, and is used only where no other was found, or where most clusters react. A cluster is heaped if an atom sits on top of others, or stands over 1.2 Å above one and clearly further from the slab, so an upright one counts. Any other is called flat, and can be tilted, puckered or even three-dimensional. Either may be a saddle. This method missed our own marks against measurements. In r²SCAN+rVV10, dimers' binding on metals had a median error of 47% (0.09 eV; always guessing the measured median gives 34%), too strong in 6 of 14, with the right sign in 10 of 11 changes over 0.1 eV. Lone atoms' binding, nearly all on metals, had a median error of 26% (0.53 eV; always guessing the measured median gives 15%), too strong in 21 of 26, with the right sign in 48 of 62 changes over 0.1 eV. Whether the flat cluster of six is the lower gave the observed wetting in 50 of 59 pairs, and wrongly said 'wets' in 9 and 'does not wet' in 0, while guessing that metals alone are wetted gets 50. No nitride, silica or passivated face was among these. The search can miss a form's lowest cluster, and the slab, its mesh or a sheet's cell can be too small. A search of twice the effort from another seed, on 25 random pairs whose surface mostly stays intact, ended over 0.1 eV lower for 8 of 129 structures and as much higher for 1 (by at most 1.2 eV, or 11% of that one's binding against free atoms). It found 6 forms that the first hadn't, and missed 3. With a denser mesh (and a metal one layer thicker) or a wider sheet, the binding per atom of 12 clusters of four against free atoms moved by at most 0.09 eV (2%). Heaped less flat moved by at most 0.11 eV (10% of its mean size), but for one case whose new search missed the lowest heap, by 2.0 eV."], "members": [{"member": "2 atoms", "note": "Its flat form's atoms differ in height by 1.1 Å, so that form isn't a level layer. Its own record lists doubts.", "r²SCAN+rVV10": -0.16, "PBEsol": -0.31, "rev-vdW-DF2": -0.18, "HSE06+D3(BJ)": -0.12}, {"member": "3 atoms", "note": "Its flat form's atoms differ in height by 1.3 Å, so that form isn't a level layer. Its own record lists doubts.", "r²SCAN+rVV10": -0.05, "PBEsol": -0.24, "rev-vdW-DF2": -0.1}, {"member": "4 atoms", "note": "Its own record lists doubts.", "r²SCAN+rVV10": -0.19, "PBEsol": -0.15, "rev-vdW-DF2": -0.22, "HSE06+D3(BJ)": -0.21}, {"member": "5 atoms", "note": "Its own record lists doubts.", "r²SCAN+rVV10": -0.1, "PBEsol": -0.05, "rev-vdW-DF2": -0.11}, {"member": "6 atoms", "note": "Its flat form's atoms differ in height by 1.1 Å, so that form isn't a level layer.", "r²SCAN+rVV10": -0.5, "PBEsol": -0.52, "rev-vdW-DF2": -0.42, "HSE06+D3(BJ)": -0.43}], "agreement": {"margin": 0.05, "all methods": {"on_each_member's_sign": {"agree": 3, "disagree": 0, "too_close_to_tell": 2}, "on_each_pair's_order": {"agree": 7, "disagree": 2, "too_close_to_tell": 1}}, "PBEsol against r²SCAN+rVV10": {"on_each_member's_sign": {"agree": 3, "disagree": 0, "too_close_to_tell": 2}, "on_each_pair's_order": {"agree": 7, "disagree": 1, "too_close_to_tell": 2}, "mean_difference": -0.054, "mean_absolute_difference_as_percent_of_the_mean_size": 45.0, "mean_absolute_difference_in_changes_between_members_as_percent_of_their_mean_size": 67.7}, "rev-vdW-DF2 against r²SCAN+rVV10": {"on_each_member's_sign": {"agree": 4, "disagree": 0, "too_close_to_tell": 1}, "on_each_pair's_order": {"agree": 8, "disagree": 0, "too_close_to_tell": 2}, "mean_difference": -0.006, "mean_absolute_difference_as_percent_of_the_mean_size": 19.0, "mean_absolute_difference_in_changes_between_members_as_percent_of_their_mean_size": 28.3}, "HSE06+D3(BJ) against r²SCAN+rVV10": {"on_each_member's_sign": {"agree": 3, "disagree": 0}, "on_each_pair's_order": {"agree": 2, "disagree": 0, "too_close_to_tell": 1}, "mean_difference": 0.03, "mean_absolute_difference_as_percent_of_the_mean_size": 15.3, "mean_absolute_difference_in_changes_between_members_as_percent_of_their_mean_size": 26.5}}}, {"quantity": "binding of the last atom, against a lone adatom, in eV", "methods_and_checks": ["Slab DFT in our DFT code, on the lowest flat and heaped clusters that a search with learned potentials and DFT found. Each semilocal method relaxed those, and any hybrid's or VASP's values are single points. A positive binding is a gain. One that breaks or much stretches a bond of the slab counts as reacted, and is used only where no other was found, or where most clusters react. A cluster is heaped if an atom sits on top of others, or stands over 1.2 Å above one and clearly further from the slab, so an upright one counts. Any other is called flat, and can be tilted, puckered or even three-dimensional. Either may be a saddle. This method missed our own marks against measurements. In r²SCAN+rVV10, dimers' binding on metals had a median error of 47% (0.09 eV; always guessing the measured median gives 34%), too strong in 6 of 14, with the right sign in 10 of 11 changes over 0.1 eV. Lone atoms' binding, nearly all on metals, had a median error of 26% (0.53 eV; always guessing the measured median gives 15%), too strong in 21 of 26, with the right sign in 48 of 62 changes over 0.1 eV. Whether the flat cluster of six is the lower gave the observed wetting in 50 of 59 pairs, and wrongly said 'wets' in 9 and 'does not wet' in 0, while guessing that metals alone are wetted gets 50. No nitride, silica or passivated face was among these. The search can miss a form's lowest cluster, and the slab, its mesh or a sheet's cell can be too small. A search of twice the effort from another seed, on 25 random pairs whose surface mostly stays intact, ended over 0.1 eV lower for 8 of 129 structures and as much higher for 1 (by at most 1.2 eV, or 11% of that one's binding against free atoms). It found 6 forms that the first hadn't, and missed 3. With a denser mesh (and a metal one layer thicker) or a wider sheet, the binding per atom of 12 clusters of four against free atoms moved by at most 0.09 eV (2%). Heaped less flat moved by at most 0.11 eV (10% of its mean size), but for one case whose new search missed the lowest heap, by 2.0 eV."], "members": [{"member": "2 atoms", "note": "Its flat form's atoms differ in height by 1.1 Å, so that form isn't a level layer. Its own record lists doubts.", "r²SCAN+rVV10": 2.75, "PBEsol": 2.93, "rev-vdW-DF2": 2.75, "HSE06+D3(BJ)": 2.68}, {"member": "3 atoms", "note": "Its flat form's atoms differ in height by 1.3 Å, so that form isn't a level layer. Its own record lists doubts.", "r²SCAN+rVV10": 1.11, "PBEsol": 1.09, "rev-vdW-DF2": 0.99}, {"member": "4 atoms", "note": "Its own record lists doubts.", "r²SCAN+rVV10": 2.61, "PBEsol": 2.69, "rev-vdW-DF2": 2.54}, {"member": "5 atoms", "note": "Its own record lists doubts.", "r²SCAN+rVV10": 1.79, "PBEsol": 1.79, "rev-vdW-DF2": 1.6}, {"member": "6 atoms", "note": "Its flat form's atoms differ in height by 1.1 Å, so that form isn't a level layer.", "r²SCAN+rVV10": 2.99, "PBEsol": 3.07, "rev-vdW-DF2": 2.85}], "agreement": {"margin": 0.05, "all methods": {"on_each_member's_sign": {"agree": 5, "disagree": 0}, "on_each_pair's_order": {"agree": 10, "disagree": 0}}, "PBEsol against r²SCAN+rVV10": {"on_each_member's_sign": {"agree": 5, "disagree": 0}, "on_each_pair's_order": {"agree": 10, "disagree": 0}, "mean_difference": 0.064, "mean_absolute_difference_as_percent_of_the_mean_size": 3.2, "mean_absolute_difference_in_changes_between_members_as_percent_of_their_mean_size": 10.2}, "rev-vdW-DF2 against r²SCAN+rVV10": {"on_each_member's_sign": {"agree": 5, "disagree": 0}, "on_each_pair's_order": {"agree": 10, "disagree": 0}, "mean_difference": -0.104, "mean_absolute_difference_as_percent_of_the_mean_size": 4.6, "mean_absolute_difference_in_changes_between_members_as_percent_of_their_mean_size": 9.5}}}, {"quantity": "energy per atom over the bulk metal, in eV", "methods_and_checks": ["Slab DFT in our DFT code, on the lowest flat and heaped clusters that a search with learned potentials and DFT found. Each semilocal method relaxed those, and any hybrid's or VASP's values are single points. A positive binding is a gain. One that breaks or much stretches a bond of the slab counts as reacted, and is used only where no other was found, or where most clusters react. A cluster is heaped if an atom sits on top of others, or stands over 1.2 Å above one and clearly further from the slab, so an upright one counts. Any other is called flat, and can be tilted, puckered or even three-dimensional. Either may be a saddle. This method missed our own marks against measurements. In r²SCAN+rVV10, dimers' binding on metals had a median error of 47% (0.09 eV; always guessing the measured median gives 34%), too strong in 6 of 14, with the right sign in 10 of 11 changes over 0.1 eV. Lone atoms' binding, nearly all on metals, had a median error of 26% (0.53 eV; always guessing the measured median gives 15%), too strong in 21 of 26, with the right sign in 48 of 62 changes over 0.1 eV. Whether the flat cluster of six is the lower gave the observed wetting in 50 of 59 pairs, and wrongly said 'wets' in 9 and 'does not wet' in 0, while guessing that metals alone are wetted gets 50. No nitride, silica or passivated face was among these. The search can miss a form's lowest cluster, and the slab, its mesh or a sheet's cell can be too small. A search of twice the effort from another seed, on 25 random pairs whose surface mostly stays intact, ended over 0.1 eV lower for 8 of 129 structures and as much higher for 1 (by at most 1.2 eV, or 11% of that one's binding against free atoms). It found 6 forms that the first hadn't, and missed 3. With a denser mesh (and a metal one layer thicker) or a wider sheet, the binding per atom of 12 clusters of four against free atoms moved by at most 0.09 eV (2%). Heaped less flat moved by at most 0.11 eV (10% of its mean size), but for one case whose new search missed the lowest heap, by 2.0 eV."], "members": [{"member": "2 atoms", "note": "Its flat form's atoms differ in height by 1.1 Å, so that form isn't a level layer. Its own record lists doubts.", "r²SCAN+rVV10": 1.9, "PBEsol": 1.82, "rev-vdW-DF2": 1.63}, {"member": "3 atoms", "note": "Its flat form's atoms differ in height by 1.3 Å, so that form isn't a level layer. Its own record lists doubts.", "r²SCAN+rVV10": 1.99, "PBEsol": 1.94, "rev-vdW-DF2": 1.76}, {"member": "4 atoms", "note": "Its own record lists doubts.", "r²SCAN+rVV10": 1.66, "PBEsol": 1.6, "rev-vdW-DF2": 1.43}, {"member": "5 atoms", "note": "Its own record lists doubts.", "r²SCAN+rVV10": 1.62, "PBEsol": 1.58, "rev-vdW-DF2": 1.43}, {"member": "6 atoms", "note": "Its flat form's atoms differ in height by 1.1 Å, so that form isn't a level layer.", "r²SCAN+rVV10": 1.4, "PBEsol": 1.35, "rev-vdW-DF2": 1.22}], "agreement": {"margin": 0.04, "all methods": {"on_each_member's_sign": {"agree": 5, "disagree": 0}, "on_each_pair's_order": {"agree": 9, "disagree": 0, "too_close_to_tell": 1}}, "PBEsol against r²SCAN+rVV10": {"on_each_member's_sign": {"agree": 5, "disagree": 0}, "on_each_pair's_order": {"agree": 9, "disagree": 0, "too_close_to_tell": 1}, "mean_difference": -0.056, "mean_absolute_difference_as_percent_of_the_mean_size": 3.3, "mean_absolute_difference_in_changes_between_members_as_percent_of_their_mean_size": 6.2}, "rev-vdW-DF2 against r²SCAN+rVV10": {"on_each_member's_sign": {"agree": 5, "disagree": 0}, "on_each_pair's_order": {"agree": 9, "disagree": 0, "too_close_to_tell": 1}, "mean_difference": -0.22, "mean_absolute_difference_as_percent_of_the_mean_size": 12.8, "mean_absolute_difference_in_changes_between_members_as_percent_of_their_mean_size": 15.1}}}]}